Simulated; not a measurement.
{"material": "F-43m CdTe(110) on F-43m ThNiSn(110)", "family": "junctions of semiconductors and insulators", "design": {"substrate": "ThNiSn", "film": "CdTe", "fit": 1}, "method": "One abrupt interface between two stoichiometric slabs in vacuum, at 0 K, with the film strained to the substrate. Indices are on the axes of each space group's standard setting. Each crystal was relaxed beforehand in r²SCAN+rVV10 in VASP. The learned potential PET-MAD ranked its faces and endings, and with D3 chose the arrangement, and but for magnetic metals and some other magnets set the film's thinning and inner displacements and each slab's far face, which DFT holds as they are. r²SCAN+rVV10 in our DFT code (PAW, 480 eV, dipole correction) relaxed up to 6 Å on each side of the interface, and the same atoms of each slab alone, for up to three pairs of endings. The values are those of the pair with the highest work of separation less the cost of its two cuts, which is the potential's less what the bare slabs gain in DFT. Band edges are those of the unstrained bulk crystals in HSE06, plus any spin–orbit shift from r²SCAN in VASP, lined up by the atoms' potentials in each slab's middle, and followed to the interface along any field there.", "check_against_measurements": {"summary": "The valence offsets were compared with published measurements on 103 pairs, whatever face was measured, and the conduction offsets on 40, many of them derived from measured gaps. They were 0.91 and 0.93 eV off (root mean square). Half of the valence offsets were within 0.38 eV, but 19 missed by over 1 eV, and the worst by 3.9 eV. Sorted afterwards, those with a face that is said to be made neutral by a partly filled plane, or with a warning of a field, did no better than predicting no change, and those with a gap of over 6 eV were about 1.2 eV off. The work and the dipole are unchecked. About a fifth of the library was added after this comparison: most of its magnets, ordered alloys and semimetals, every crystal of over 24 atoms, and those with Pr, Nd or a noble gas.", "properties": {"valence offset": {"bar": "missed, with a mean error in a change of 0.92 eV, against a bar of 0.35 and 1.76 for predicting no change", "least_change_taken_as_resolved": "0.95 eV"}, "conduction offset": {"bar": "missed, with a mean error in a change of 0.70 eV, against a bar of 0.35 and 1.42 for predicting no change", "least_change_taken_as_resolved": "0.95 eV"}}}, "known_limit": "Our DFT code often warns that a k-mesh, which is shifted off Γ, lacks the crystal's symmetry. For 107 bulk crystals with that warning, the HSE06 gaps were within 0.1 eV of VASP's. Its effect on the slabs is untested.", "warnings": ["Nothing tests how far the two crystals would react in time, or whether this interface could be grown. Other faces, endings or oxygen contents can give very different values."], "caution": "Some of these results are doubtful; see the notes after them.", "substrate": {"formula": "ThNiSn", "space_group": "F-43m", "lattice_lengths_A": [6.542, 6.542, 6.542], "face": "(110)", "cells_in_the_ending": 1, "outer_planes_before_relaxing": "ThNiSn, ThNiSn at 2.3 Å", "on_the_relaxed_bare_face": "each element's outermost atom lies at a depth of 0.0 Å for Sn, 0.1 Å for Th and 0.3 Å for Ni", "hse06_gap_eV": 0.23, "r2scan_rvv10_gap_without_spin_orbit_coupling_eV": 0.43, "spin_orbit_coupling_included": true, "bare_ionisation_energy_eV": 3.74, "bare_electron_affinity_eV": 3.5}, "film": {"formula": "CdTe", "space_group": "F-43m", "lattice_lengths_A": [6.527, 6.527, 6.527], "face": "(110)", "cells_in_the_ending": 1, "outer_planes_before_relaxing": "CdTe, CdTe at 2.3 Å", "on_the_relaxed_bare_face": "each element's outermost atom lies at a depth of 0.0 Å for Te and 0.8 Å for Cd", "note": "The lattice lengths are the unstrained crystal's, and the bare levels the strained film's.", "hse06_gap_eV": 1.29, "r2scan_rvv10_gap_without_spin_orbit_coupling_eV": 1.17, "spin_orbit_coupling_included": true, "bare_ionisation_energy_eV": 5.45, "bare_electron_affinity_eV": 4.15}, "fit": "1 cell of CdTe(110) on 1 of ThNiSn(110), with [1-10] along [1-10], in 30.3 Å² and 50 atoms; the film is strained by +0.2% and +0.2% in the plane and +0.0% along its normal", "values": {"valence_offset_eV": -0.87, "conduction_offset_eV": 0.19, "work_of_separation_J_per_m2": 1.69, "shortest_distance_across_A": 2.69, "interface_dipole_eV": 0.84, "alignment": "straddling (type I), with the lower conduction edge in ThNiSn and the higher valence edge in ThNiSn"}, "standard_errors": {}, "definitions": {"valence_offset_eV": "The film's valence edge less the substrate's.", "conduction_offset_eV": "The film's conduction edge less the substrate's.", "work_of_separation_J_per_m2": "The energy to part the interface into two relaxed slabs, with the film still strained.", "shortest_distance_across_A": "The shortest distance between an atom of the substrate and one of the film.", "interface_dipole_eV": "How far joining raises the film's levels against the substrate's, from where a common vacuum level puts them."}, "search": ["the learned potential PET-MAD, with D3's dispersion, relaxed 32 placings, and has a work of separation of 1.57 J/m² for this one", "ThNiSn ends, before relaxing and in one cell of its face, in ThNiSn, ThNiSn at 2.3 Å", "CdTe ends, before relaxing and in one cell of its face, in CdTe, CdTe at 2.3 Å"], "other_endings": [], "bonding": "shortest distance across 2.69 Å (Te–Ni, the film's atom first); contacts within 1.17 times their covalent radii and 0.7 Å of both atoms' shortest: Te–Ni 3.3 per nm² at 2.69 Å, Cd–Ni 3.3 per nm² at 2.76 Å, Cd–Sn 6.6 per nm² at 2.86–2.89 Å, Te–Th 6.6 per nm² at 3.18 Å", "structure": {"cell_A": [[4.626, 0.0, 0.0], [0.0, 6.542, 0.0], [0.0, 0.0, 57.6]], "symbols": "Th Ni Sn Th Ni Sn Th Ni Sn Th Ni Sn Th Ni Sn Th Ni Sn Th Ni Sn Th Ni Sn Th Ni Sn Th Ni Sn Cd Te Cd Te Cd Te Cd Te Cd Te Cd Te Cd Te Cd Te Cd Te Cd Te", "substrate_atoms": 30, "positions_from_the_learned_potential_A": [[2.31, 3.35, 7.0], [4.62, 1.61, 7.14], [2.31, 0.12, 6.88], [4.62, 0.03, 9.21], [2.31, 4.89, 9.23], [0.0, 3.31, 9.25], [2.31, 3.27, 11.56], [4.63, 1.64, 11.56], [2.31, 0.0, 11.56], [0.0, 6.54, 13.87], [2.31, 4.91, 13.87], [0.0, 3.27, 13.87], [2.31, 3.27, 16.18], [0.0, 1.64, 16.18], [2.31, 0.0, 16.18], [0.0, 0.0, 18.5], [2.31, 4.91, 18.5], [0.0, 3.27, 18.5], [2.31, 3.27, 20.81], [0.0, 1.64, 20.81], [2.31, 0.0, 20.81], [0.0, 0.0, 23.12], [2.31, 4.91, 23.12], [0.0, 3.27, 23.12], [2.31, 3.26, 25.4], [4.62, 1.63, 25.45], [2.32, 6.54, 25.45], [0.02, 0.11, 27.78], [2.34, 4.89, 27.71], [4.62, 3.39, 27.64], [3.77, 1.69, 49.92], [1.46, 3.0, 50.72], [1.46, 4.42, 48.3], [3.77, 6.07, 48.18], [3.77, 1.21, 45.92], [1.46, 2.85, 45.92], [1.46, 4.49, 43.61], [3.77, 6.12, 43.61], [3.77, 1.21, 41.31], [1.46, 2.85, 41.31], [1.46, 4.49, 39.0], [3.77, 6.12, 39.0], [3.77, 1.21, 36.69], [1.46, 2.85, 36.69], [1.46, 4.49, 34.38], [3.77, 6.12, 34.38], [3.6, 1.41, 32.31], [1.29, 3.0, 31.98], [2.27, 2.63, 29.24], [2.35, 6.32, 29.94]], "relaxed_positions_A": [[2.31, 3.35, 7.0], [4.62, 1.61, 7.14], [2.31, 0.12, 6.88], [4.62, 0.03, 9.21], [2.31, 4.89, 9.23], [0.0, 3.31, 9.25], [2.31, 3.27, 11.56], [4.63, 1.64, 11.56], [2.31, 0.0, 11.56], [0.0, 6.54, 13.87], [2.31, 4.91, 13.87], [0.0, 3.27, 13.87], [2.31, 3.27, 16.18], [0.0, 1.64, 16.18], [2.31, 0.0, 16.18], [0.0, 0.0, 18.5], [2.31, 4.91, 18.5], [0.0, 3.27, 18.5], [2.31, 3.27, 20.81], [0.0, 1.64, 20.81], [2.31, 0.0, 20.81], [0.0, 0.0, 23.12], [2.31, 4.91, 23.12], [0.0, 3.27, 23.12], [2.31, 3.29, 25.42], [4.62, 1.6, 25.43], [2.32, 6.56, 25.47], [0.02, 0.14, 27.82], [2.33, 4.95, 27.64], [4.62, 3.39, 27.66], [3.75, 1.7, 49.9], [1.44, 3.01, 50.7], [1.43, 4.44, 48.29], [3.75, 6.08, 48.17], [3.75, 1.23, 45.9], [1.43, 2.86, 45.9], [1.43, 4.5, 43.6], [3.75, 6.13, 43.6], [3.75, 1.23, 41.29], [1.43, 2.86, 41.29], [1.43, 4.5, 38.98], [3.75, 6.13, 38.98], [3.75, 1.23, 36.68], [1.43, 2.86, 36.68], [1.43, 4.5, 34.37], [3.75, 6.13, 34.37], [3.61, 1.37, 32.22], [1.29, 2.98, 32.0], [2.29, 2.69, 29.22], [2.34, 6.31, 29.97]], "largest_force_eV_per_A": 0.025}, "notes_on_the_results": {"warnings": ["Alone, the slab of ThNiSn has states deep in its gap, as a face that isn't fully reconstructed does. Its bare levels, the dipole and the work may therefore be far from a real surface's, and so may the line-up where the crystals hardly bond.", "The joined cell has rearranged, moving an atom of Cd in CdTe by 2.1 Å, and another search could end elsewhere."]}, "run_times": ["structure search with the learned potential PET-MAD and D3 (50 atoms): 141 s on 16 vCPUs (AMD EPYC).", "r²SCAN+rVV10 potentials and edges of a bulk crystal in our DFT code, 2 runs (2 to 3 atoms): 4 to 6 s each on 16 vCPUs (AMD EPYC).", "HSE06 band edges of a bulk crystal in our DFT code, 2 runs (2 to 3 atoms): 9 to 14 s each on 16 vCPUs (AMD EPYC).", "r²SCAN+rVV10 relaxation of a slab in our DFT code, 3 runs (20 to 50 atoms): 32 to 261 s each on 16 vCPUs (AMD EPYC).", "r²SCAN+rVV10 single point of a slab in our DFT code, 3 runs (20 to 50 atoms): 19 to 136 s each on 16 vCPUs (AMD EPYC)."]}